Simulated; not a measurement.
{"formula": "CuAl5Te8", "space_group": "C2", "property": "Raman spectrum", "method": {"name": "harmonic modes at Γ, from force constants by displacements in r²SCAN+rVV10, and Born charges and Raman tensors by perturbation theory in r²SCAN, with Placzek's formula for a powder's areas at 532 nm and 300 K, off resonance", "program": "The DFT code, with our own scripts for the modes, their symmetries and their areas", "known_error": "In our tests on 40 insulators, half of 110 measured Raman lines were met within 1.4%, and nine in ten within 7%; the line of largest area was the one that is measured strongest in 8 of 10 crystals (whose spectra we took from memory), and no efficiency was set against a measured one."}, "notes": ["Strongest means of largest area. Widths aren't calculated, and a narrow line may stand taller.", "Only a few kinds of bond are examined in naming a mode's motion, so it may also stretch others.", "Copper's filled 3d levels lie too high in r²SCAN, which often makes the gap far too narrow, so the electrons' response may be several times too large.", "Stability away from Γ wasn't calculated.", "The values leave out spin–orbit coupling.", "The remaining notes are on the crystal's structure and ground state.", "r²SCAN+rVV10 puts Cu's and Ag's filled d levels too high, so such a compound's gap is typically 0.6 to 1.1 eV too narrow, and can close.", "With spin–orbit coupling a gap in r²SCAN+rVV10 is usually too narrow, so it needn't be nearer the real one than the gap without."], "caution": "Some of these results are doubtful; see the notes after them.", "values": {"lines_allowed_by_symmetry": 39, "strongest_line_cm-1": 105, "strongest_line_percent_of_area": 35, "strongest_line_efficiency_1e-9_per_cm_per_sr": 3500, "total_efficiency_1e-9_per_cm_per_sr": 9900, "lines": [{"frequency_cm-1": 39, "symmetry": "A", "area_percent_of_strongest": null, "kinetic_energy_and_motion": "Te 81%"}, {"frequency_cm-1": 46, "symmetry": "B", "area_percent_of_strongest": null, "kinetic_energy_and_motion": "Te 74%, Cu 17%"}, {"frequency_cm-1": 49, "symmetry": "A", "area_percent_of_strongest": null, "kinetic_energy_and_motion": "Te 91%"}, {"frequency_cm-1": 53, "symmetry": "B", "area_percent_of_strongest": 2, "kinetic_energy_and_motion": "Te 72%, Cu 23%"}, {"frequency_cm-1": 57, "symmetry": "B", "area_percent_of_strongest": "<1", "kinetic_energy_and_motion": "Te 86%"}, {"frequency_cm-1": 58, "symmetry": "A", "area_percent_of_strongest": 2, "kinetic_energy_and_motion": "Te 91%"}, {"frequency_cm-1": 67, "symmetry": "B", "area_percent_of_strongest": 15, "kinetic_energy_and_motion": "Te 85%"}, {"frequency_cm-1": 68, "symmetry": "B", "area_percent_of_strongest": 12, "kinetic_energy_and_motion": "Te 88%"}, {"frequency_cm-1": 77, "symmetry": "A", "area_percent_of_strongest": 3, "kinetic_energy_and_motion": "Te 77%"}, {"frequency_cm-1": 81, "symmetry": "B", "area_percent_of_strongest": 13, "kinetic_energy_and_motion": "Te 85%"}, {"frequency_cm-1": 86, "symmetry": "B", "area_percent_of_strongest": 8, "kinetic_energy_and_motion": "Te 85%"}, {"frequency_cm-1": 89, "symmetry": "A", "area_percent_of_strongest": 6, "kinetic_energy_and_motion": "Te 79%, Al 16%"}, {"frequency_cm-1": 91, "symmetry": "B", "area_percent_of_strongest": 1, "kinetic_energy_and_motion": "Te 91%"}, {"frequency_cm-1": 101, "symmetry": "A", "area_percent_of_strongest": 9, "kinetic_energy_and_motion": "Te 91%"}, {"frequency_cm-1": 104, "symmetry": "B", "area_percent_of_strongest": 4, "kinetic_energy_and_motion": "Te 92%"}, {"frequency_cm-1": 105, "symmetry": "A", "area_percent_of_strongest": 100, "kinetic_energy_and_motion": "Te 100%"}, {"frequency_cm-1": 127, "symmetry": "A", "area_percent_of_strongest": 30, "kinetic_energy_and_motion": "Te 95%"}, {"frequency_cm-1": 136, "symmetry": "A", "area_percent_of_strongest": 18, "kinetic_energy_and_motion": "Te 100%"}, {"frequency_cm-1": 138, "symmetry": "B", "area_percent_of_strongest": "<1", "kinetic_energy_and_motion": "Te 92%"}, {"frequency_cm-1": 142, "symmetry": "A", "area_percent_of_strongest": 13, "kinetic_energy_and_motion": "Te 95%"}, {"frequency_cm-1": 147, "symmetry": "A", "area_percent_of_strongest": 4, "kinetic_energy_and_motion": "Te 100%"}, {"frequency_cm-1": 152, "symmetry": "B", "area_percent_of_strongest": 3, "kinetic_energy_and_motion": "Cu 64%, Te 35%; stretches Cu–Te"}, {"frequency_cm-1": 156, "symmetry": "B", "area_percent_of_strongest": 3, "kinetic_energy_and_motion": "Cu 60%, Te 40%; stretches Cu–Te"}, {"frequency_cm-1": 167, "symmetry": "A", "area_percent_of_strongest": 12, "kinetic_energy_and_motion": "Cu 57%, Te 42%; stretches Cu–Te"}, {"frequency_cm-1": 249, "symmetry": "B", "area_percent_of_strongest": "<1", "kinetic_energy_and_motion": "Al 84%, Te 16%; stretches Al–Te"}, {"frequency_cm-1": 255, "symmetry": "B", "area_percent_of_strongest": 1, "kinetic_energy_and_motion": "Al 84%, Te 16%; stretches Al–Te"}, {"frequency_cm-1": 258, "symmetry": "A", "area_percent_of_strongest": 1, "kinetic_energy_and_motion": "Al 84%, Te 16%; stretches Al–Te"}, {"frequency_cm-1": 266, "symmetry": "B", "area_percent_of_strongest": "<1", "kinetic_energy_and_motion": "Al 85%, Te 15%; stretches Al–Te"}, {"frequency_cm-1": 285, "symmetry": "A", "area_percent_of_strongest": "<1", "kinetic_energy_and_motion": "Al 83%, Te 17%; stretches Al–Te"}, {"frequency_cm-1": 292, "symmetry": "B", "area_percent_of_strongest": "<1", "kinetic_energy_and_motion": "Al 88%; stretches Al–Te"}, {"frequency_cm-1": 298, "symmetry": "A", "area_percent_of_strongest": "<1", "kinetic_energy_and_motion": "Al 85%, Te 15%; stretches Al–Te"}, {"frequency_cm-1": 301, "symmetry": "B", "area_percent_of_strongest": "<1", "kinetic_energy_and_motion": "Al 92%; stretches Al–Te"}, {"frequency_cm-1": 317, "symmetry": "B", "area_percent_of_strongest": "<1", "kinetic_energy_and_motion": "Al 90%; stretches Al–Te"}, {"frequency_cm-1": 320, "symmetry": "B", "area_percent_of_strongest": "<1", "kinetic_energy_and_motion": "Al 89%; stretches Al–Te"}, {"frequency_cm-1": 329, "symmetry": "A", "area_percent_of_strongest": 14, "kinetic_energy_and_motion": "Al 90%; stretches Al–Te"}, {"frequency_cm-1": 341, "symmetry": "B", "area_percent_of_strongest": 1, "kinetic_energy_and_motion": "Al 89%; stretches Al–Te"}, {"frequency_cm-1": 342, "symmetry": "A", "area_percent_of_strongest": 1, "kinetic_energy_and_motion": "Al 92%; stretches Al–Te"}, {"frequency_cm-1": 345, "symmetry": "A", "area_percent_of_strongest": 1, "kinetic_energy_and_motion": "Al 92%; stretches Al–Te"}, {"frequency_cm-1": 349, "symmetry": "B", "area_percent_of_strongest": "<1", "kinetic_energy_and_motion": "Al 91%; stretches Al–Te"}], "optical_modes_by_where_symmetry_allows_them": {"Raman and infrared": "18A + 21B"}, "mean_electronic_permittivity": 7.73}, "structure": {"cell": {"a": 8.445, "b": 11.824, "c": 8.45, "beta": 89.91}, "sites": [["Cu", "2a", 0, 0, 0], ["Al", "2a", 0, 0.488, 0], ["Al", "2b", 0, 0.0107, 0.5], ["Al", "2b", 0, 0.499, 0.5], ["Al", "4c", 0.237, 0.2493, 0.7545], ["Te", "4c", 0.009, 0.6318, 0.7524], ["Te", "4c", 0.0194, 0.1299, 0.2441], ["Te", "4c", 0.243, 0.8686, 0.9879], ["Te", "4c", 0.2466, 0.8678, 0.5146]], "relaxed_in": "r²SCAN+rVV10", "starting_structure": "a guess, made by putting other elements into another crystal's structure, and relaxing or resizing it with learned potentials"}, "ground_state": {"method": "r²SCAN+rVV10", "program": "dft", "energy_above_hull_meV_per_atom": 0, "magnetic_order": "none"}, "notes_on_the_results": {"notes": ["Its lines under 50 cm⁻¹ aren't counted among the strongest, in the shares or in the efficiencies. They lie close to the laser's own line, and their areas go nearly as the inverse square of an unsure frequency. As calculated, and in percent of the strongest line above 50 cm⁻¹, those areas are 4 at 39, under 1 at 46 and under 1 at 49 cm⁻¹.", "In the vibration at 105 cm⁻¹, with the largest move of an atom taken as 0.1 Å, the first-order changes of length include +0.05 Å for Cu–Te (2.58 Å long) and +0.02 to +0.05 Å for Al–Te (2.59 to 2.70 Å long, and changing most at 2.67).", "For the three strongest lines above 50 cm⁻¹, the sites with at least 15% of the kinetic energy are: Te3 (30%), Te2 (28%), Te4 (23%) and Te1 (20%) in the A line at 105 cm⁻¹; Te1 (38%), Te2 (32%) and Te3 (16%) in the A line at 127 cm⁻¹; Te3 (29%), Te1 (27%), Te2 (25%) and Te4 (19%) in the A line at 136 cm⁻¹. An element's sites are numbered in the structure's order.", "With a least direct gap of only 1.19 eV in r²SCAN+rVV10, the Raman strengths are rough, and in our test a gap of 1.2 eV gave ZnO the wrong strongest line. They grow fast as a gap narrows, so any error in the gap shows in them, and a laser of 2.33 eV that is near the real gap, or above it, gives other strengths, by resonance.", "Polar modes are given at their transverse frequencies, with only the Raman area that is scattered within about 15 cm⁻¹ of those. Their longitudinal and oblique waves scatter at other frequencies, up to 362 cm⁻¹, and are left out of the lines, the total and the shares."]}, "run_times": {"this_property": ["r²SCAN+rVV10 finite-difference Γ-point phonons with their ground state (14 atoms, 63 k-points): 8.2 min on 16 vCPUs (Intel Xeon).", "r²SCAN DFPT permittivity and Born charges with their ground state (14 atoms, 63 k-points, further k-points of its own for the field's response): 1.9 min on 16 vCPUs (Intel Xeon).", "r²SCAN DFPT Raman tensors and χ⁽²⁾ with their ground state (14 atoms, 48 k-points, 294-point k-mesh for the density and further k-points of its own for the field's response): 28 min on 16 vCPUs (Intel Xeon).", "Together these used 10 vCPU-hours."]}}